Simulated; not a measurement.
{"interface": "coincidence interface of Ru(0001) with N-terminated WC-type TaN(0001)", "series": ["Clean interfaces of Ru(0001) with liners and caps", "Clean interfaces of conductors with N-terminated WC-type TaN(0001)"], "method": "Plane-wave PAW r²SCAN in our DFT code, at 0 K, with a smooth cutoff centred on 510 eV. The cell is a superlattice of 187 atoms and 101 Å², with no vacuum. The wire, Ru, has its own lattice, and its partner is strained to fit. The atoms and the period were relaxed with 3×3 k-points in the plane and 0.25 eV of Gaussian smearing. The works are from single points with 4×4 k-points and 0.2 eV, extrapolated to no smearing, each with a search for lower electronic states, magnetic ones included. The superlattice's k-points are staggered along z on purpose, for which our DFT code can warn of an asymmetric mesh. A parted cell has 13 Å of vacuum and a dipole correction, and was shaken and relaxed, with the atoms at the superlattice's second interface held. No reconstruction of a bare face was searched for. r²SCAN+rVV10, PBEsol and RPBE are single points on those structures, scaled to their own volumes of Ru.", "search": "The learned potentials PET-MAD-XS and PET-MAD proposed forms of a slab, in two independent searches. They made 62 relaxations and 96 short anneals, over translations of one crystal and over the number of Ru atoms at the interface. DFT's low forms then had 12 anneals of 20 ps on another learned potential. The orientation and the partner's termination were chosen, and not searched. The interface was kept sharp, so mixing and reaction weren't tried. r²SCAN relaxed 14 of the forms. The lowest (on the finer mesh, where several were close), or a more symmetric one within 0.03 eV of it, was closed into the superlattice, whose second interface is as cut. That was relaxed again when shaken, and with the potential's likeliest vacancies and extra Ru atoms. Nothing there was over 0.05 eV lower.", "known_errors": "On the same structures of nine interfaces with small repeats and no magnetic metal, two of them with compound wires, VASP's r²SCAN (with rVV10 for one), on other k-points, gave works of separation within 0.05 J/m², and within 1.4%, of our DFT code's. In 12 interfaces with elemental wires that were drawn at random, and in five on SiO2, further anneals of twice the length, from another seed, found no form over 0.05 eV lower. No conductor's thickness was tested. A real liner is often amorphous, off its formula, oxidised or mixed with the wire, and a small cell has no widely spaced misfit dislocations.", "lab_check": "This sort missed its lab check, of works of adhesion. Differences between pairs were off by 1.35 J/m², or 143% of their measured size. Ours was the weakest of the one to three interfaces that we calculated for a pair. Those are at 0 K, and their bare faces can be far more reactive than real ones, while most measurements were made hot.", "doubts": ["Some of these results are doubtful; see the notes after them."], "works": {"about": "The work of adhesion parts the two materials, and leaves a perfect face of Ru. It's also the work of separation. The last work parts the wire itself, and leaves its 16 nearest atoms in the cell on the partner, in the nearest minimum.", "work_of_parting_within_the_wire_J_m2": {"r²SCAN": 5.81, "r²SCAN+rVV10": 6.62, "PBEsol": 6.33, "RPBE": 5.04}, "weaker_cut_by_the_works_of_separation_and_of_parting": {"between the materials": ["r²SCAN", "r²SCAN+rVV10", "PBEsol", "RPBE"]}}, "r²SCAN": {"surface_cells_of_wire_and_partner": [16, 13], "angle_between_their_shortest_lattice_vectors_deg": 13.9, "wire_strain_percent": 0, "partner_principal_strains_percent": [2.2, 2.2], "wire_thickness_A": 12.3, "partner_thickness_A": 10.0, "wire_atoms_in_a_full_layer": 16, "wire_atoms_added_at_the_interface": 0, "wires_outer_layers": [{"atoms": 16, "spacing_from_the_partners_first_layer_A": 1.81}], "pairs_across_the_interface": {"Ru-N": {"shortest_A": 1.97, "within_2.6_A": {"pairs_per_nm2": 18.7, "mean_A": 2.11}}, "Ru-Ta": {"shortest_A": 2.98, "within_3.79_A": {"pairs_per_nm2": 35.5, "mean_A": 3.43}}}, "layers": {"the wire's first layer": {"Ru": {"atoms": 16, "bader_charge_e": 0.29, "range_of_heights_A": 0.15}}, "the partner's first layer": {"N": {"atoms": 13, "bader_charge_e": -1.46, "range_of_heights_A": 0.18}}, "the wire's middle": {"Ru": {"atoms": 32, "bader_charge_e": -0.01}}, "the partner's middle": {"N": {"atoms": 26, "bader_charge_e": -1.68}, "Ta": {"atoms": 13, "bader_charge_e": 1.71}}}, "work_functions_of_the_bare_faces_eV": {"wire": 5.03, "partner, as strained": 6.3}, "sum_of_the_sizes_of_the_atoms_moments_muB": {"joined": 0.0, "parted between the materials": 0.0, "parted within the wire": 8.3}, "with_more_or_fewer_of_the_wires_atoms": {"about": "These are on the relaxations' mesh, with atoms taken from or given to bulk Ru. The search's slabs have only about 8 Å of the wire, with a free face, and could slide and rebuild. The defects began in the wire's first two layers, and were relaxed with the period and the second interface held, so the two can differ.", "lowest_formation_energy_found_in_the_superlattice_eV": {"vacancy": 0.56, "extra atom": 5.09}, "lowest_slab_found_by_atoms_added_eV": {"-2": 1.0, "-1": 0.21, "0": 0.0, "+1": 4.44}}}, "structure": {"about": "The superlattice's repeat, relaxed in r²SCAN, in Å. The interface is at z = 11.16, with the wire below it, and x is the wire's [2-1-10].", "cell": [[10.817, 0.0, 0.0], [-5.409, 9.368, 0.0], [-5.409, 3.123, 22.328]], "atoms": ["Ru -2.916 5.522 1.735", "Ru 7.916 0.832 1.752", "Ru 3.833 7.854 1.752", "Ru 1.138 7.879 1.752", "Ru 5.197 5.518 1.753", "Ru -1.560 3.182 1.753", "Ru -1.567 7.865 1.753", "Ru 6.573 3.170 1.760", "Ru -4.288 7.848 1.760", "Ru -0.215 5.547 1.760", "Ru -0.220 0.830 1.790", "Ru 5.208 0.835 1.790", "Ru 2.490 5.532 1.790", "Ru 2.486 0.838 1.802", "Ru 1.144 3.185 1.802", "Ru 3.848 3.174 1.802", "Ru 6.549 4.736 3.869", "Ru -1.559 4.743 3.869", "Ru -2.920 7.086 3.869", "Ru 7.911 2.393 3.887", "Ru 5.187 7.077 3.887", "Ru -0.211 7.095 3.887", "Ru -0.204 2.396 3.906", "Ru -1.565 9.433 3.906", "Ru 3.839 4.735 3.906", "Ru -4.267 9.425 3.907", "Ru 1.140 4.740 3.907", "Ru 5.197 2.399 3.907", "Ru 3.848 9.417 3.909", "Ru 1.146 9.431 3.909", "Ru 2.484 7.084 3.909", "Ru 2.493 2.399 3.931", "Ru -2.916 5.522 6.021", "Ru 6.558 3.179 6.042", "Ru 5.199 5.520 6.042", "Ru -1.563 3.182 6.042", "Ru -4.273 7.856 6.042", "Ru -0.216 5.530 6.042", "Ru -1.566 7.863 6.042", "Ru 2.496 10.202 6.049", "Ru 3.840 7.863 6.049", "Ru 1.142 7.868 6.049", "Ru -5.626 10.200 6.062", "Ru -0.204 10.203 6.062", "Ru 2.491 5.530 6.062", "Ru -2.921 10.200 6.069", "Ru 1.139 3.187 6.069", "Ru 3.852 3.178 6.069", "Ru 6.553 4.739 8.144", "Ru -1.564 4.745 8.144", "Ru -2.919 7.080 8.144", "Ru 7.905 2.390 8.165", "Ru 5.187 7.084 8.165", "Ru -0.205 7.091 8.165", "Ru -0.212 2.391 8.190", "Ru -1.557 9.429 8.190", "Ru 3.838 4.745 8.190", "Ru -4.283 9.423 8.196", "Ru 1.146 4.755 8.196", "Ru 5.207 2.387 8.196", "Ru 2.493 2.399 8.200", "Ru 3.844 9.421 8.204", "Ru 1.145 9.426 8.204", "Ru 2.490 7.086 8.204", "Ru -2.916 5.522 10.191", "Ru 6.627 3.142 10.224", "Ru -4.340 7.815 10.224", "Ru -0.218 5.608 10.224", "Ru 5.211 5.427 10.226", "Ru -1.488 3.239 10.226", "Ru -1.653 7.899 10.226", "Ru -2.996 10.211 10.230", "Ru 1.185 3.246 10.230", "Ru 3.880 3.108 10.230", "Ru 2.543 10.243 10.289", "Ru 3.852 7.801 10.289", "Ru 1.083 7.888 10.289", "Ru -5.598 10.255 10.341", "Ru -0.266 10.200 10.341", "Ru 2.525 5.477 10.341", "N 0.817 9.134 11.983", "N 2.906 6.948 11.983", "N -7.062 9.850 11.983", "N -4.174 10.534 12.021", "N 2.054 4.106 12.021", "N 4.190 1.926 12.021", "N -4.947 7.701 12.117", "N -0.012 6.191 12.117", "N 7.029 2.672 12.117", "N -2.052 8.364 12.127", "N -0.886 3.352 12.127", "N 5.008 4.849 12.127", "N -2.916 5.522 12.164", "Ta 2.493 2.399 13.225", "Ta -6.668 8.165 13.237", "Ta 1.250 7.449 13.237", "Ta 2.079 10.318 13.237", "Ta -0.825 9.617 13.253", "Ta -5.824 11.031 13.253", "Ta 3.310 5.285 13.253", "Ta -4.585 6.023 13.265", "Ta -2.516 3.826 13.265", "Ta -1.647 6.716 13.265", "Ta -3.729 8.901 13.266", "Ta 0.418 4.536 13.266", "Ta 5.381 3.127 13.266", "N 0.835 9.129 14.712", "N 2.902 6.966 14.712", "N -7.075 9.838 14.712", "N -4.155 10.567 14.730", "N 2.073 4.072 14.730", "N -1.257 11.294 14.730", "N -4.998 7.692 14.741", "N 0.005 6.240 14.741", "N -3.754 2.633 14.741", "N -2.067 8.413 14.747", "N -0.836 3.341 14.747", "N 4.973 4.811 14.747", "N -2.916 5.522 14.757", "Ta -6.662 8.164 16.135", "Ta 1.246 7.444 16.135", "Ta 2.077 10.324 16.135", "Ta -0.832 9.610 16.139", "Ta -5.825 11.041 16.139", "Ta 3.319 5.281 16.139", "Ta -4.584 6.006 16.140", "Ta -2.501 3.834 16.140", "Ta -1.662 6.724 16.140", "Ta -3.742 8.889 16.144", "Ta 0.414 4.553 16.144", "Ta 2.493 2.399 16.144", "Ta 5.398 3.122 16.144", "N -2.916 5.522 17.522", "N -2.069 8.416 17.536", "N -0.833 3.341 17.536", "N 4.971 4.808 17.536", "N -4.999 7.689 17.539", "N 0.003 6.242 17.539", "N -3.751 2.634 17.539", "N 0.835 9.132 17.556", "N 2.899 6.964 17.556", "N -7.073 9.836 17.556", "N -4.152 10.566 17.560", "N 2.071 4.070 17.560", "N -1.257 11.297 17.560", "Ta -4.585 6.020 19.010", "Ta -2.513 3.827 19.010", "Ta -1.650 6.718 19.010", "Ta -0.824 9.621 19.022", "Ta -5.820 11.028 19.022", "Ta 3.305 5.283 19.022", "Ta -6.669 8.159 19.029", "Ta 1.244 7.453 19.029", "Ta -8.732 10.321 19.029", "Ta -3.723 8.896 19.034", "Ta 0.411 4.533 19.034", "Ta 5.382 3.135 19.034", "Ta -2.916 11.767 19.061", "N -2.916 5.522 20.111", "N -2.042 8.367 20.158", "N -0.888 3.342 20.158", "N -5.817 4.856 20.158", "N -4.975 7.676 20.165", "N -0.020 6.228 20.165", "N -9.161 12.029 20.165", "N 0.831 9.142 20.268", "N 2.893 6.957 20.268", "N -7.063 9.834 20.268", "N -4.194 10.517 20.273", "N 2.049 4.130 20.273", "N -1.194 11.285 20.273", "Ru 2.553 5.537 21.945", "Ru -0.228 10.146 21.945", "Ru -5.663 10.250 21.945", "Ru 1.131 7.888 22.005", "Ru -6.988 7.843 22.005", "Ru -8.298 10.202 22.005", "Ru 3.923 3.107 22.012", "Ru 1.165 3.283 22.012", "Ru -3.017 10.175 22.012", "Ru -4.207 3.129 22.051", "Ru -4.342 7.836 22.051", "Ru -0.198 5.599 22.051", "Ru -5.596 5.445 22.060", "Ru -1.509 3.239 22.060", "Ru -1.642 7.881 22.060", "Ru -2.916 5.522 22.095"]}, "notes_on_the_results": {"doubts": ["For the cell that is parted in the wire our DFT code warned of lost_moment (in PBEsol) and unconfirmed_state (in r²SCAN, r²SCAN+rVV10 and RPBE)."]}, "run_times": ["search for the interface's forms with the learned potentials PET-MAD-XS and PET-MAD, 2 runs (155 atoms): 768 to 878 s each on 16 vCPUs (AMD EPYC, Intel Xeon).", "r²SCAN relaxation of a bulk crystal, in our DFT code, 2 runs (2 atoms): 13 to 16 s each on 8 vCPUs (AMD EPYC).", "r²SCAN relaxation, in our DFT code, 8 runs (153 to 156 atoms): 212 to 1,198 s each on 16 vCPUs (AMD EPYC).", "anneals by molecular dynamics, and relaxations with a learned potential, and not DFT, 3 runs (153 to 155 atoms): 357 to 450 s each on one shared H100.", "r²SCAN relaxation, in our DFT code, 15 runs (153 to 188 atoms): 13 to 159 s each on one H200.", "r²SCAN single point, in our DFT code, 7 runs (154 to 187 atoms): 12 to 249 s each on one H200.", "search for the second interface's translation with the learned potential PET-MAD (187 atoms): 46 s on 8 vCPUs (AMD EPYC).", "search for vacancies and extra atoms with the learned potential PET-MAD (187 atoms): 146 s on 16 vCPUs (Intel Xeon).", "r²SCAN relaxation, in our DFT code, 2 runs (186 to 187 atoms): 21 to 29 s each on one H100.", "r²SCAN+rVV10 relaxation of a bulk crystal, in our DFT code (2 atoms): 11 s on 8 vCPUs (AMD EPYC).", "r²SCAN+rVV10 single point, in our DFT code, 3 runs (187 atoms): 68 to 235 s each on one H200.", "PBEsol relaxation of a bulk crystal, in our DFT code (2 atoms): 10 s on 8 vCPUs (AMD EPYC).", "PBEsol single point, in our DFT code, 3 runs (187 atoms): 38 to 94 s each on one H200.", "RPBE relaxation of a bulk crystal, in our DFT code (2 atoms): 13 s on 8 vCPUs (AMD EPYC).", "RPBE single point, in our DFT code (187 atoms): 41 s on one H100.", "r²SCAN single point, in our DFT code, 2 runs (187 atoms): 232 to 321 s each on one H100.", "RPBE single point, in our DFT code, 2 runs (187 atoms): 48 to 143 s each on one H200."]}